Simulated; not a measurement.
{"formula": "SrNiPN", "space_group": "P4/nmm", "property": "Bader charges", "method": {"name": "r²SCAN, with Bader's analysis of the density", "program": "our DFT code", "known_error": "In our tests on over 100 crystals, our DFT code's and VASP's mean charges of an element differed by 0.01 e in the median, and by about 0.3 e at most, in perchlorates, where our DFT code's match a calculation with all the electrons."}, "notes": ["A Bader charge is not an oxidation state: in a salt it's usually smaller, and in an alloy it also counts how the atoms share the space.", "Our own script averages the atoms' charges, and gives any maximum of the density on a bond between two like atoms of a non-metal or metalloid to those atoms.", "Electrons between the atoms, as in an electride, count as an atom's unless the density has a maximum there."], "values": {"mean_charges_e": {"Sr": 1.48, "Ni": 0.05, "P": 0.47, "N": -2.0}, "mean_basin_volumes_Å3": {"Sr": 16.6, "Ni": 12.3, "P": 13.4, "N": 17.1}}, "structure": {"origin_choice": 2, "cell": {"a": 3.79, "c": 8.279}, "sites": [["Sr", "2c", 0.25, 0.25, 0.3411], ["Ni", "2a", 0.75, 0.25, 0], ["P", "2c", 0.25, 0.25, 0.8518], ["N", "2c", 0.25, 0.25, 0.6531]], "relaxed_in": "r²SCAN", "starting_structure": "a guess, made by putting other elements into another crystal's structure, and relaxing or resizing it with learned potentials"}, "ground_state": {"method": "r²SCAN", "program": "our DFT code", "energy_above_hull_meV_per_atom": 0, "magnetic_order": "none"}, "run_times": {"this_property": ["Our DFT code, r²SCAN single point with Bader charges (8 atoms, 726 k-points): 22 s on 4 vCPUs (AMD EPYC)."]}}